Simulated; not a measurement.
{"material": "P3₁12 V₆C₅(0001) on P6₃/mmc WS₂(0001)", "family": "metals on semiconductors and insulators", "design": {"substrate": "WS2", "film": "V6C5", "fit": 1}, "method": "One abrupt interface between two stoichiometric slabs in vacuum, at 0 K, with the film strained to the substrate. Indices are on the axes of each space group's standard setting. Each crystal was relaxed beforehand in r²SCAN+rVV10 in VASP. The learned potential PET-MAD ranked its faces and endings, and with D3 chose the arrangement, and but for magnetic metals and some other magnets set the film's thinning and inner displacements and each slab's far face, which DFT holds as they are. r²SCAN+rVV10 in our DFT code (PAW, 480 eV, dipole correction) relaxed up to 6 Å on each side of the interface, and the same atoms of each slab alone, for up to three pairs of endings. The values are those of the pair with the highest work of separation less the cost of its two cuts, which is the potential's less what the bare slabs gain in DFT. Band edges are those of the unstrained bulk crystals in HSE06, plus any spin–orbit shift from r²SCAN in VASP, lined up by the atoms' potentials in each slab's middle, and followed to the interface along any field there.", "check_against_measurements": {"summary": "The barriers were compared with published measurements on 249 pairs, whatever face was measured and with a pair's two barriers related by its measured gap, and were 0.45 eV off for electrons and 0.53 for holes (root mean square), with the largest misses on wide gaps. Their differences between two substrates under one metal beat predicting none, though for electrons only narrowly without the gaps of over 5 eV, but those between two metals on one substrate didn't: they were 0.44 eV off against 0.38, though 70% of those measured at 0.2 eV or more had the right sign. The works were compared with those of 62 pairs, mostly from liquid drops on ceramics or glass and then raised by 28% (the median by which the solid metals' calculated surface energies exceed their liquids' measured surface tensions), and were 0.76 J/m² too high on average, most of all on nitrides, SiC and diamond, and their differences were worse than predicting none (1.04 against 0.54 J/m²). The dipole is unchecked. Where two metals' barriers were calculated to differ by 0.65 eV or more, the measured difference was typically a third of that, so a ranking of metals is the calculation's, and may not hold in real contacts. The 25 electron barriers that were calculated at 0.6 eV or less, with 1.5 eV or more for holes, were 0.5 eV too low on average. About a fifth of the library was added after this comparison: most of its magnets, ordered alloys and semimetals, every crystal of over 24 atoms, and those with Pr, Nd or a noble gas. Eleven electron barriers with those metals, seven of them Cr's, were then 0.77 eV off, or 0.43 without Cr on BN, which was 2.2 eV too low. Three more were stopped unfinished.", "properties": {"electron barrier": {"bar": "missed, with an error in a change of substrate of 0.63 eV, against a bar of 0.40 and 1.31 for predicting no change", "least_change_taken_as_resolved": "0.65 eV"}, "hole barrier": {"bar": "missed, with an error in a change of substrate of 0.80 eV, against a bar of 0.40 and 1.71 for predicting no change", "least_change_taken_as_resolved": "0.8 eV"}}, "failed": {"a barrier's change between two metals on one substrate": "an error of 0.44 eV, against a bar of 0.40 and 0.38 for predicting no change", "work of separation": "an error in a change of 1.04 J/m², against a bar of 0.45 and 0.54 for predicting no change"}}, "known_limit": "Against measurements of liquid metals on crystals with a gap, this method's works of separation did worse than predicting no change. They are those of ideal, clean faces, and can be many times the measured ones, above all on diamond, SiC and nitrides.", "warnings": ["Only those faces of V₆C₅ that have small cells were tried, so it may have one of lower energy.", "Nothing tests how far the two crystals would react in time, or whether this interface could be grown. Other faces, endings or oxygen contents can give very different values."], "caution": "Some of these results are doubtful; see the notes after them.", "substrate": {"formula": "WS2", "space_group": "P6_3/mmc", "lattice_lengths_A": [3.167, 3.167, 12.419], "face": "(0001)", "cells_in_the_ending": 1, "outer_planes_before_relaxing": "S, W at 1.6 Å", "on_the_relaxed_bare_face": "each element's outermost atom lies at a depth of 0.0 Å for S and 1.6 Å for W", "hse06_gap_eV": 1.5, "r2scan_rvv10_gap_without_spin_orbit_coupling_eV": 1.11, "spin_orbit_coupling_included": true, "bare_ionisation_energy_eV": 5.46, "bare_electron_affinity_eV": 3.95}, "film": {"formula": "V6C5", "space_group": "P3_112", "lattice_lengths_A": [5.075, 5.075, 14.283], "face": "(0001)", "cells_in_the_ending": 1, "outer_planes_before_relaxing": "C, V₃ at 1.2 Å, C₃ at 2.4 Å (the cut goes through a plane of C₂, and leaves it partly filled, with C)", "on_the_relaxed_bare_face": "each element's outermost atom lies at a depth of 0.0 Å for C and 1.1 Å for V", "note": "The lattice lengths are the unstrained crystal's, and the bare levels the strained film's.", "bare_work_function_eV": 5.57}, "fit": "3 cells of V₆C₅(0001) on 7 of WS₂(0001), with [10-10] along [5-4-10], in 60.8 Å² and 183 atoms; the film is strained by −4.7% and −4.7% in the plane and +2.9% along its normal", "values": {"electron_barrier_eV": 0.57, "hole_barrier_eV": 0.93, "work_of_separation_J_per_m2": 0.44, "shortest_distance_across_A": 1.66, "interface_dipole_eV": 1.05}, "standard_errors": {}, "definitions": {"electron_barrier_eV": "The substrate's conduction edge less the Fermi level.", "hole_barrier_eV": "The Fermi level less the substrate's valence edge.", "work_of_separation_J_per_m2": "The energy to part the interface into two relaxed slabs, with the film still strained.", "shortest_distance_across_A": "The shortest distance between an atom of the substrate and one of the film.", "interface_dipole_eV": "How far joining raises the film's levels against the substrate's, from where a common vacuum level puts them."}, "search": ["the learned potential PET-MAD, with D3's dispersion, relaxed 32 placings, and has a work of separation of 0.91 J/m² for this one", "WS₂ ends, before relaxing and in one cell of its face, in S, W at 1.6 Å", "V₆C₅ ends, before relaxing and in one cell of its face, in C, V₃ at 1.2 Å, C₃ at 2.4 Å (the cut goes through a plane of C₂, and leaves it partly filled, with C)", "V₆C₅ is chiral, and the search may have laid it in either hand"], "other_endings": [], "bonding": "shortest distance across 1.66 Å (C–S, the film's atom first); contacts within 1.17 times their covalent radii and 0.7 Å of both atoms' shortest: C–S 4.9 per nm² at 1.66–1.69 Å, V–S 4.9 per nm² at 2.68–2.84 Å", "structure": {"cell_A": [[-1.584, 8.229, 0.0], [-6.335, -5.486, 0.0], [0.0, 0.0, 51.2]], "symbols": "S W S S W S S W S S W S S W S S W S S W S S W S S W S S W S S W S S W S S W S S W S S W S S W S S W S S W S S W S S W S S W S S W S S W S S W S S W S S W S S W S S W S C V V V C C C V V V C C V V V C C C V V V C C V V V C C C V V V C C V V V C C C V V V C C V V V C C C V V V C C V V V C C C V V V C C V V V C C C V V V C C V V V C C C V V V C C V V V C C C V V V C", "substrate_atoms": 84, "positions_from_the_learned_potential_A": [[-3.17, -1.83, 6.72], [-4.75, -0.92, 8.29], [-3.17, -1.83, 9.85], [-4.75, -0.91, 12.9], [-3.17, -1.83, 14.46], [-4.75, -0.91, 16.03], [-3.17, -1.83, 19.11], [-4.75, -0.91, 20.67], [-3.17, -1.83, 22.23], [-4.75, -0.93, 25.22], [-3.2, -1.84, 26.84], [-4.77, -0.9, 28.4], [-4.75, 0.91, 6.72], [-6.34, 1.83, 8.29], [-4.75, 0.91, 9.85], [-6.33, 1.83, 12.9], [-4.75, 0.91, 14.46], [-6.33, 1.83, 16.03], [-4.75, 0.91, 19.11], [-6.33, 1.83, 20.67], [-4.75, 0.91, 22.23], [-6.35, 1.84, 25.29], [-4.72, 0.89, 26.79], [-6.28, 1.78, 28.32], [-1.58, 0.91, 6.72], [-3.17, 1.83, 8.29], [-1.58, 0.91, 9.85], [-3.17, 1.83, 12.9], [-1.58, 0.91, 14.46], [-3.17, 1.83, 16.03], [-1.58, 0.91, 19.11], [-3.17, 1.83, 20.67], [-1.58, 0.91, 22.23], [-3.19, 1.87, 25.22], [-1.65, 0.96, 26.8], [-3.21, 1.83, 28.42], [-3.17, 3.66, 6.72], [-4.75, 4.57, 8.29], [-3.17, 3.66, 9.85], [-4.75, 4.57, 12.9], [-3.17, 3.66, 14.46], [-4.75, 4.57, 16.03], [-3.17, 3.66, 19.11], [-4.75, 4.57, 20.67], [-3.17, 3.66, 22.23], [-4.75, 4.57, 25.28], [-3.18, 3.66, 26.86], [-4.73, 4.6, 28.51], [-6.33, 3.66, 6.72], [-6.34, -3.66, 8.29], [-6.33, 3.66, 9.85], [-6.33, -3.66, 12.9], [-6.33, 3.66, 14.46], [-6.33, -3.66, 16.03], [-6.33, 3.66, 19.11], [-6.33, -3.66, 20.67], [-6.33, 3.66, 22.23], [-6.32, -3.65, 25.29], [-6.28, 3.69, 26.87], [-6.39, -3.61, 28.3], [-6.33, -1.83, 6.72], [-1.58, 4.57, 8.29], [-6.33, -1.83, 9.85], [-1.58, 4.57, 12.9], [-6.33, -1.83, 14.46], [-1.58, 4.57, 16.03], [-6.33, -1.83, 19.11], [-1.58, 4.57, 20.67], [-6.33, -1.83, 22.23], [-1.61, 4.57, 25.25], [-6.34, -1.77, 26.81], [-1.6, 4.55, 28.45], [-1.58, 6.4, 6.72], [-1.58, -0.92, 8.29], [-1.58, 6.4, 9.85], [-1.58, -0.91, 12.9], [-1.58, 6.4, 14.46], [-1.58, -0.91, 16.03], [-1.58, 6.4, 19.11], [-1.58, -0.91, 20.67], [-1.58, 6.4, 22.23], [-1.6, -0.92, 25.28], [-1.59, 6.36, 26.84], [-1.6, -0.87, 28.3], [-5.82, 4.27, 44.48], [-4.83, 3.09, 43.34], [-4.17, 0.3, 43.34], [-3.74, -2.52, 43.27], [-3.19, -0.92, 42.19], [-4.26, 4.54, 42.18], [-5.3, -2.78, 42.18], [-4.82, -1.19, 40.99], [-3.65, 6.09, 40.99], [-5.86, 4.17, 40.95], [-4.78, 3.02, 39.74], [-4.25, 0.28, 39.73], [-4.19, 4.48, 38.49], [-5.39, -2.78, 38.49], [-3.16, -0.86, 38.44], [-4.77, -1.24, 37.29], [-5.83, 4.24, 37.28], [-3.72, 6.07, 37.29], [-3.74, -2.54, 36.13], [-4.3, 0.35, 36.08], [-4.68, 3.04, 36.08], [-4.23, 4.53, 34.83], [-5.29, -2.76, 34.83], [-5.78, 4.33, 33.62], [-3.65, 5.97, 33.59], [-4.84, -1.25, 33.57], [-3.68, -2.46, 32.39], [-4.75, 3.04, 32.35], [-4.25, 0.31, 32.35], [-3.12, -0.93, 31.33], [-5.32, -2.81, 31.32], [-4.28, 4.57, 31.21], [-1.65, -0.76, 29.96], [-2.65, 0.61, 44.48], [-1.66, -0.57, 43.34], [-2.59, 4.87, 43.34], [-2.16, 2.05, 43.27], [-1.6, 3.65, 42.19], [-1.09, 0.89, 42.18], [-3.72, 1.8, 42.18], [-3.24, 3.38, 40.99], [-0.48, 2.43, 40.99], [-2.69, 0.52, 40.95], [-1.61, -0.64, 39.74], [-2.66, 4.85, 39.73], [-1.03, 0.82, 38.49], [-3.81, 1.8, 38.49], [-1.58, 3.71, 38.44], [-3.18, 3.33, 37.29], [-2.66, 0.58, 37.28], [-0.55, 2.41, 37.29], [-2.16, 2.03, 36.13], [-2.72, 4.92, 36.08], [-1.51, -0.62, 36.08], [-1.1, 0.9, 34.84], [-3.69, 1.82, 34.82], [-2.65, 0.69, 33.56], [-0.54, 2.39, 33.62], [-3.23, 3.32, 33.5], [-2.15, 2.11, 32.29], [-1.6, -0.67, 32.48], [-2.67, 4.86, 32.27], [-1.54, 3.59, 31.2], [-3.8, 1.82, 31.13], [-1.06, 0.85, 31.26], [-6.57, -3.41, 29.96], [-1.07, 5.18, 44.48], [-6.41, -1.48, 43.34], [-5.76, -4.28, 43.34], [-6.91, 1.13, 43.27], [-6.35, 2.74, 42.19], [-5.84, -0.03, 42.18], [-2.13, 6.37, 42.18], [-1.65, 7.96, 40.99], [-5.23, 1.52, 40.99], [-1.11, 5.09, 40.95], [-6.36, -1.55, 39.74], [-5.83, -4.3, 39.73], [-5.78, -0.09, 38.49], [-2.22, 6.37, 38.49], [-6.33, 2.8, 38.44], [-1.6, 7.91, 37.29], [-1.08, 5.16, 37.28], [-5.3, 1.5, 37.29], [-6.91, 1.12, 36.13], [-5.88, -4.22, 36.08], [-6.26, -1.54, 36.08], [-5.83, -0.02, 34.83], [-2.12, 6.36, 34.84], [-1.06, 5.19, 33.57], [-5.23, 1.45, 33.62], [-1.69, 7.89, 33.65], [-6.87, 1.2, 32.48], [-6.36, -1.56, 32.37], [-5.86, -4.26, 32.49], [-6.39, 2.73, 31.43], [-2.1, 6.44, 31.24], [-5.83, 0.04, 31.25], [-6.0, 1.53, 29.96]], "relaxed_positions_A": [[-3.17, -1.83, 6.72], [-4.75, -0.92, 8.29], [-3.17, -1.83, 9.85], [-4.75, -0.91, 12.9], [-3.17, -1.83, 14.46], [-4.75, -0.91, 16.03], [-3.17, -1.83, 19.11], [-4.75, -0.91, 20.67], [-3.17, -1.83, 22.23], [-4.75, -0.95, 25.25], [-3.21, -1.86, 26.87], [-4.77, -0.93, 28.45], [-4.75, 0.91, 6.72], [-6.34, 1.83, 8.29], [-4.75, 0.91, 9.85], [-6.33, 1.83, 12.9], [-4.75, 0.91, 14.46], [-6.33, 1.83, 16.03], [-4.75, 0.91, 19.11], [-6.33, 1.83, 20.67], [-4.75, 0.91, 22.23], [-6.35, 1.83, 25.32], [-4.73, 0.86, 26.81], [-6.28, 1.77, 28.35], [-1.58, 0.91, 6.72], [-3.17, 1.83, 8.29], [-1.58, 0.91, 9.85], [-3.17, 1.83, 12.9], [-1.58, 0.91, 14.46], [-3.17, 1.83, 16.03], [-1.58, 0.91, 19.11], [-3.17, 1.83, 20.67], [-1.58, 0.91, 22.23], [-3.19, 1.85, 25.27], [-1.63, 0.93, 26.82], [-3.21, 1.81, 28.48], [-3.17, 3.66, 6.72], [-4.75, 4.57, 8.29], [-3.17, 3.66, 9.85], [-4.75, 4.57, 12.9], [-3.17, 3.66, 14.46], [-4.75, 4.57, 16.03], [-3.17, 3.66, 19.11], [-4.75, 4.57, 20.67], [-3.17, 3.66, 22.23], [-4.74, 4.55, 25.32], [-3.17, 3.65, 26.89], [-4.73, 4.57, 28.57], [-6.33, 3.66, 6.72], [-6.34, -3.66, 8.29], [-6.33, 3.66, 9.85], [-6.33, -3.66, 12.9], [-6.33, 3.66, 14.46], [-6.33, -3.66, 16.03], [-6.33, 3.66, 19.11], [-6.33, -3.66, 20.67], [-6.33, 3.66, 22.23], [-6.32, -3.66, 25.3], [-6.3, 3.67, 26.89], [-6.39, -3.61, 28.33], [-6.33, -1.83, 6.72], [-1.58, 4.57, 8.29], [-6.33, -1.83, 9.85], [-1.58, 4.57, 12.9], [-6.33, -1.83, 14.46], [-1.58, 4.57, 16.03], [-6.33, -1.83, 19.11], [-1.58, 4.57, 20.67], [-6.33, -1.83, 22.23], [-1.62, 4.55, 25.28], [-6.35, -1.8, 26.83], [-1.6, 4.53, 28.5], [-1.58, 6.4, 6.72], [-1.58, -0.92, 8.29], [-1.58, 6.4, 9.85], [-1.58, -0.91, 12.9], [-1.58, 6.4, 14.46], [-1.58, -0.91, 16.03], [-1.58, 6.4, 19.11], [-1.58, -0.91, 20.67], [-1.58, 6.4, 22.23], [-1.6, -0.94, 25.31], [-1.59, 6.34, 26.86], [-1.61, -0.9, 28.34], [-5.82, 4.28, 44.5], [-4.83, 3.1, 43.36], [-4.17, 0.31, 43.37], [-3.74, -2.51, 43.3], [-3.18, -0.91, 42.22], [-4.25, 4.56, 42.21], [-5.3, -2.76, 42.21], [-4.82, -1.17, 41.02], [-3.65, 6.1, 41.02], [-5.86, 4.19, 40.98], [-4.78, 3.03, 39.76], [-4.25, 0.29, 39.76], [-4.19, 4.49, 38.52], [-5.39, -2.76, 38.51], [-3.16, -0.85, 38.47], [-4.77, -1.22, 37.31], [-5.83, 4.26, 37.31], [-3.72, 6.08, 37.31], [-3.74, -2.52, 36.16], [-4.3, 0.37, 36.11], [-4.68, 3.05, 36.11], [-4.23, 4.55, 34.86], [-5.29, -2.74, 34.86], [-5.78, 4.35, 33.63], [-3.63, 5.98, 33.61], [-4.84, -1.24, 33.6], [-3.67, -2.46, 32.41], [-4.74, 3.05, 32.36], [-4.23, 0.33, 32.39], [-3.13, -0.91, 31.37], [-5.32, -2.76, 31.31], [-4.28, 4.58, 31.21], [-1.68, -0.79, 29.99], [-2.65, 0.62, 44.5], [-1.66, -0.56, 43.36], [-2.59, 4.88, 43.37], [-2.16, 2.06, 43.3], [-1.6, 3.67, 42.22], [-1.09, 0.9, 42.21], [-3.72, 1.81, 42.21], [-3.24, 3.4, 41.02], [-0.48, 2.44, 41.02], [-2.69, 0.53, 40.98], [-1.61, -0.63, 39.76], [-2.66, 4.86, 39.76], [-1.03, 0.83, 38.52], [-3.81, 1.81, 38.51], [-1.58, 3.73, 38.47], [-3.18, 3.35, 37.31], [-2.66, 0.6, 37.31], [-0.55, 2.42, 37.31], [-2.16, 2.05, 36.16], [-2.71, 4.94, 36.11], [-1.51, -0.61, 36.11], [-1.08, 0.92, 34.87], [-3.69, 1.84, 34.86], [-2.64, 0.71, 33.6], [-0.52, 2.39, 33.63], [-3.23, 3.33, 33.53], [-2.15, 2.13, 32.31], [-1.59, -0.65, 32.51], [-2.66, 4.86, 32.29], [-1.54, 3.62, 31.19], [-3.79, 1.81, 31.14], [-1.07, 0.89, 31.28], [-6.61, -3.36, 29.98], [-1.06, 5.2, 44.5], [-6.41, -1.47, 43.36], [-5.76, -4.26, 43.37], [-6.91, 1.15, 43.3], [-6.35, 2.75, 42.22], [-5.84, -0.01, 42.21], [-2.13, 6.38, 42.21], [-1.65, 7.97, 41.02], [-5.23, 1.53, 41.02], [-1.1, 5.1, 40.98], [-6.36, -1.54, 39.76], [-5.83, -4.28, 39.76], [-5.78, -0.08, 38.52], [-2.22, 6.38, 38.51], [-6.33, 2.81, 38.47], [-1.6, 7.92, 37.31], [-1.08, 5.17, 37.31], [-5.3, 1.51, 37.31], [-6.91, 1.13, 36.16], [-5.88, -4.21, 36.11], [-6.26, -1.52, 36.11], [-5.82, -0.01, 34.86], [-2.12, 6.38, 34.87], [-1.06, 5.21, 33.61], [-5.22, 1.46, 33.64], [-1.68, 7.9, 33.67], [-6.86, 1.21, 32.5], [-6.36, -1.54, 32.39], [-5.85, -4.25, 32.48], [-6.36, 2.72, 31.43], [-2.09, 6.44, 31.28], [-5.81, 0.03, 31.29], [-5.96, 1.53, 29.98]], "largest_force_eV_per_A": 0.071}, "notes_on_the_results": {"warnings": ["The joined cell has rearranged, moving an atom of C in V₆C₅ by 1.4 Å, and another search could end elsewhere."]}, "run_times": ["structure search with the learned potential PET-MAD and D3 (183 atoms): 245 s on 16 vCPUs (Intel Xeon).", "r²SCAN+rVV10 potentials and edges of a bulk crystal in our DFT code (6 atoms): 7 s on 16 vCPUs (AMD EPYC).", "HSE06 band edges of a bulk crystal in our DFT code (6 atoms): 10 s on 16 vCPUs (AMD EPYC).", "r²SCAN+rVV10 relaxation of a slab in our DFT code, 3 runs (84 to 183 atoms): 27 to 327 s each on 16 vCPUs (Intel Xeon).", "r²SCAN+rVV10 single point of a slab in our DFT code (183 atoms): 557 s on 60 vCPUs (Intel Xeon).", "r²SCAN+rVV10 single point of a slab in our DFT code, 2 runs (84 to 99 atoms): 259 to 303 s each on 16 vCPUs (Intel Xeon)."]}